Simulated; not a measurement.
{"material": "I4/mmm Pt₂Si(112) on I4/mmm RbAgO(100)", "family": "metals on semiconductors and insulators", "design": {"substrate": "RbAgO", "film": "Pt2Si", "fit": 1}, "method": "One abrupt interface between two stoichiometric slabs in vacuum, at 0 K, with the film strained to the substrate. Indices are on the axes of each space group's standard setting. Each crystal was relaxed beforehand in r²SCAN+rVV10 in VASP. The learned potential PET-MAD ranked its faces and endings, and with D3 chose the arrangement, and but for magnetic metals and some other magnets set the film's thinning and inner displacements and each slab's far face, which DFT holds as they are. r²SCAN+rVV10 in our DFT code (PAW, 480 eV, dipole correction) relaxed up to 6 Å on each side of the interface, and the same atoms of each slab alone, for up to three pairs of endings. The values are those of the pair with the highest work of separation less the cost of its two cuts, which is the potential's less what the bare slabs gain in DFT. Band edges are those of the unstrained bulk crystals in HSE06, plus any spin–orbit shift from r²SCAN in VASP, lined up by the atoms' potentials in each slab's middle, and followed to the interface along any field there.", "check_against_measurements": {"summary": "The barriers were compared with published measurements on 249 pairs, whatever face was measured and with a pair's two barriers related by its measured gap, and were 0.45 eV off for electrons and 0.53 for holes (root mean square), with the largest misses on wide gaps. Their differences between two substrates under one metal beat predicting none, though for electrons only narrowly without the gaps of over 5 eV, but those between two metals on one substrate didn't: they were 0.44 eV off against 0.38, though 70% of those measured at 0.2 eV or more had the right sign. The works were compared with those of 62 pairs, mostly from liquid drops on ceramics or glass and then raised by 28% (the median by which the solid metals' calculated surface energies exceed their liquids' measured surface tensions), and were 0.76 J/m² too high on average, most of all on nitrides, SiC and diamond, and their differences were worse than predicting none (1.04 against 0.54 J/m²). The dipole is unchecked. Where two metals' barriers were calculated to differ by 0.65 eV or more, the measured difference was typically a third of that, so a ranking of metals is the calculation's, and may not hold in real contacts. The 25 electron barriers that were calculated at 0.6 eV or less, with 1.5 eV or more for holes, were 0.5 eV too low on average. About a fifth of the library was added after this comparison: most of its magnets, ordered alloys and semimetals, every crystal of over 24 atoms, and those with Pr, Nd or a noble gas. Eleven electron barriers with those metals, seven of them Cr's, were then 0.77 eV off, or 0.43 without Cr on BN, which was 2.2 eV too low. Three more were stopped unfinished.", "properties": {"electron barrier": {"bar": "missed, with an error in a change of substrate of 0.63 eV, against a bar of 0.40 and 1.31 for predicting no change", "least_change_taken_as_resolved": "0.65 eV"}, "hole barrier": {"bar": "missed, with an error in a change of substrate of 0.80 eV, against a bar of 0.40 and 1.71 for predicting no change", "least_change_taken_as_resolved": "0.8 eV"}}, "failed": {"a barrier's change between two metals on one substrate": "an error of 0.44 eV, against a bar of 0.40 and 0.38 for predicting no change", "work of separation": "an error in a change of 1.04 J/m², against a bar of 0.45 and 0.54 for predicting no change"}}, "known_limit": "Against measurements of liquid metals on crystals with a gap, this method's works of separation did worse than predicting no change. They are those of ideal, clean faces, and can be many times the measured ones, above all on diamond, SiC and nitrides. Our DFT code often warns that a k-mesh, which is shifted off Γ, lacks the crystal's symmetry. For 107 bulk crystals with that warning, the HSE06 gaps were within 0.1 eV of VASP's. Its effect on the slabs is untested.", "warnings": ["Nothing tests how far the two crystals would react in time, or whether this interface could be grown. Other faces, endings or oxygen contents can give very different values."], "caution": "Some of these results are doubtful; see the notes after them.", "substrate": {"formula": "RbAgO", "space_group": "I4/mmm", "lattice_lengths_A": [9.968, 9.968, 5.746], "face": "(100)", "cells_in_the_ending": 1, "outer_planes_before_relaxing": "RbO, Ag₂ at 1.7 Å", "on_the_relaxed_bare_face": "each element's outermost atom lies at a depth of 0.0 Å for Rb, 0.4 Å for O and 1.8 Å for Ag", "hse06_gap_eV": 2.88, "r2scan_rvv10_gap_without_spin_orbit_coupling_eV": 1.83, "spin_orbit_coupling_included": true, "bare_ionisation_energy_eV": 3.98, "bare_electron_affinity_eV": 1.1}, "film": {"formula": "Pt2Si", "space_group": "I4/mmm", "lattice_lengths_A": [3.938, 3.938, 5.954], "face": "(112)", "cells_in_the_ending": 1, "outer_planes_before_relaxing": "Pt₂Si, Pt₂Si at 2.0 Å", "on_the_relaxed_bare_face": "each element's outermost atom lies at a depth of 0.0 Å for Si and 0.1 Å for Pt", "note": "The lattice lengths are the unstrained crystal's, and the bare levels the strained film's.", "bare_work_function_eV": 5.37}, "fit": "5 cells of Pt₂Si(112) on 2 of RbAgO(100), with [1-10] along [001], in 114.5 Å² and 186 atoms; the film is strained by +3.2% and −2.2% in the plane and −0.3% along its normal", "values": {"electron_barrier_eV": 1.75, "hole_barrier_eV": 1.13, "work_of_separation_J_per_m2": 1.32, "shortest_distance_across_A": 1.61, "interface_dipole_eV": 2.52}, "standard_errors": {}, "definitions": {"electron_barrier_eV": "The substrate's conduction edge less the Fermi level.", "hole_barrier_eV": "The Fermi level less the substrate's valence edge.", "work_of_separation_J_per_m2": "The energy to part the interface into two relaxed slabs, with the film still strained.", "shortest_distance_across_A": "The shortest distance between an atom of the substrate and one of the film.", "interface_dipole_eV": "How far joining raises the film's levels against the substrate's, from where a common vacuum level puts them."}, "search": ["the learned potential PET-MAD, with D3's dispersion, relaxed 32 placings, and has a work of separation of 1.41 J/m² for this one", "RbAgO ends, before relaxing and in one cell of its face, in RbO, Ag₂ at 1.7 Å", "Pt₂Si ends, before relaxing and in one cell of its face, in Pt₂Si, Pt₂Si at 2.0 Å"], "other_endings": [], "bonding": "shortest distance across 1.61 Å (Si–O, the film's atom first); contacts within 1.17 times their covalent radii and 0.7 Å of both atoms' shortest: Si–O 1.7 per nm² at 1.61–1.62 Å, Si–Ag 3.5 per nm² at 2.48–2.70 Å, Pt–Ag 6.1 per nm² at 2.66–2.85 Å, Pt–Rb 1.7 per nm² at 3.38–3.98 Å", "structure": {"cell_A": [[5.746, 0.0, 0.0], [0.0, 19.935, 0.0], [0.0, 0.0, 46.08]], "symbols": "Rb O Ag Ag Rb Rb O O Ag Ag Rb O O Rb Ag Ag Rb Rb O O Ag Ag Rb O O Rb Ag Ag Rb Rb O O Ag Ag Rb O O Rb Ag Ag Rb Rb O O Ag Ag O Rb Rb O Ag Ag Rb Rb O O Ag Ag Rb O O Rb Ag Ag Rb Rb O O Ag Ag Rb O O Rb Ag Ag Rb Rb O O Ag Ag Rb O O Rb Ag Ag Rb Rb O O Ag Ag O Rb Pt Pt Si Pt Pt Si Pt Pt Si Pt Pt Si Pt Pt Si Pt Pt Si Pt Pt Si Pt Pt Si Pt Pt Si Pt Pt Si Pt Pt Si Pt Pt Si Pt Pt Si Pt Pt Si Pt Pt Si Pt Pt Si Pt Pt Si Pt Pt Si Pt Pt Si Pt Pt Si Pt Pt Si Pt Pt Si Pt Pt Si Pt Pt Si Pt Pt Si Pt Pt Si Pt Pt Si Pt Pt Si Pt Pt Si Pt Pt Si", "substrate_atoms": 96, "positions_from_the_learned_potential_A": [[2.87, 4.98, 7.0], [0.0, 4.99, 7.36], [0.0, 3.52, 8.77], [5.74, 6.45, 8.77], [2.87, 8.11, 10.21], [2.87, 1.86, 10.21], [0.0, 2.11, 10.24], [5.74, 7.86, 10.24], [5.74, 6.44, 11.7], [5.75, 3.53, 11.7], [5.74, 19.93, 11.96], [2.87, 0.0, 12.25], [5.74, 4.98, 13.14], [2.87, 4.98, 13.3], [2.87, 8.51, 13.71], [2.87, 1.45, 13.71], [0.0, 3.12, 15.16], [0.0, 6.84, 15.16], [2.87, 7.07, 15.16], [2.87, 2.89, 15.16], [2.87, 1.45, 16.62], [2.87, 8.51, 16.62], [2.87, 4.98, 17.02], [0.0, 4.98, 17.25], [2.87, 9.97, 18.06], [0.0, 9.97, 18.29], [0.0, 3.53, 18.69], [0.0, 6.44, 18.69], [2.87, 8.11, 20.15], [2.87, 1.86, 20.15], [0.0, 2.09, 20.15], [0.0, 7.88, 20.15], [0.0, 6.44, 21.6], [0.0, 3.53, 21.6], [5.65, 0.01, 21.96], [2.75, 19.75, 22.27], [0.11, 4.98, 23.06], [3.03, 4.89, 23.44], [3.04, 8.59, 23.68], [2.97, 1.23, 23.72], [0.37, 3.21, 25.56], [0.27, 6.64, 25.39], [3.11, 7.11, 25.03], [3.23, 2.69, 25.06], [3.4, 1.71, 26.88], [3.32, 8.01, 26.87], [4.0, 18.83, 26.84], [1.05, 19.19, 26.48], [2.87, 14.95, 7.0], [0.0, 14.95, 7.36], [0.0, 13.49, 8.77], [5.74, 16.42, 8.77], [2.87, 18.07, 10.21], [2.87, 11.82, 10.21], [0.0, 12.08, 10.24], [5.74, 17.83, 10.24], [5.74, 16.4, 11.7], [5.75, 13.5, 11.7], [5.74, 9.97, 11.96], [2.87, 9.97, 12.25], [5.74, 14.95, 13.14], [2.87, 14.95, 13.3], [2.87, 18.48, 13.71], [2.87, 11.42, 13.71], [0.0, 13.09, 15.16], [0.0, 16.81, 15.16], [2.87, 17.04, 15.16], [2.87, 12.86, 15.16], [2.87, 11.42, 16.62], [2.87, 18.48, 16.62], [2.87, 14.95, 17.02], [0.0, 14.95, 17.25], [2.87, 0.0, 18.06], [0.0, 0.0, 18.29], [0.0, 13.5, 18.69], [0.0, 16.4, 18.69], [2.87, 18.07, 20.15], [2.87, 11.83, 20.15], [0.0, 12.06, 20.15], [0.0, 17.84, 20.15], [0.0, 16.4, 21.6], [0.0, 13.5, 21.6], [0.08, 9.97, 21.98], [2.95, 10.02, 22.24], [5.63, 14.96, 23.0], [2.77, 15.02, 22.91], [2.39, 18.27, 23.63], [3.01, 11.54, 23.62], [0.26, 13.56, 25.16], [5.0, 16.82, 25.03], [1.98, 16.79, 24.95], [2.97, 13.19, 24.74], [3.28, 13.19, 26.77], [2.49, 15.87, 26.78], [3.73, 10.73, 26.82], [0.78, 10.41, 26.42], [4.99, 18.82, 38.97], [2.01, 18.82, 38.97], [0.63, 0.88, 39.08], [2.06, 0.87, 37.01], [4.92, 0.87, 37.01], [3.5, 18.81, 37.11], [4.93, 18.8, 35.04], [2.06, 18.8, 35.04], [0.62, 0.86, 35.05], [2.06, 0.87, 33.07], [4.95, 0.85, 33.04], [3.51, 18.8, 33.02], [4.9, 18.8, 31.02], [2.04, 18.8, 31.14], [0.65, 0.84, 31.0], [2.29, 0.75, 29.2], [5.01, 0.89, 29.1], [3.73, 18.8, 28.42], [4.99, 2.87, 38.97], [2.01, 2.87, 38.97], [0.63, 4.86, 39.08], [2.06, 4.86, 37.01], [4.92, 4.86, 37.01], [3.5, 2.86, 37.11], [4.93, 2.86, 35.04], [2.06, 2.86, 35.04], [0.62, 4.85, 35.05], [2.05, 4.85, 33.05], [4.94, 4.85, 33.06], [3.5, 2.86, 33.04], [4.95, 2.86, 31.09], [2.06, 2.85, 31.08], [0.63, 4.85, 30.95], [2.1, 4.84, 29.06], [4.9, 4.85, 29.06], [3.51, 2.88, 29.06], [4.99, 6.86, 38.97], [2.01, 6.86, 38.97], [0.63, 8.85, 39.08], [2.06, 8.85, 37.01], [4.92, 8.85, 37.01], [3.5, 6.85, 37.11], [4.93, 6.84, 35.04], [2.06, 6.84, 35.04], [0.62, 8.83, 35.05], [2.05, 8.83, 33.06], [4.93, 8.84, 33.05], [3.49, 6.84, 33.04], [4.94, 6.83, 31.09], [2.04, 6.84, 31.08], [0.61, 8.86, 31.01], [2.2, 8.92, 29.2], [4.93, 8.82, 29.12], [3.49, 6.81, 29.04], [4.99, 10.84, 38.97], [2.01, 10.84, 38.97], [0.63, 12.84, 39.08], [2.06, 12.83, 37.01], [4.92, 12.83, 37.01], [3.5, 10.84, 37.11], [4.93, 10.83, 35.04], [2.06, 10.83, 35.04], [0.62, 12.82, 35.05], [2.04, 12.83, 33.05], [4.93, 12.82, 33.04], [3.5, 10.84, 33.02], [4.89, 10.83, 31.04], [2.02, 10.83, 31.13], [0.59, 12.81, 30.98], [2.16, 12.7, 29.17], [4.89, 12.81, 29.08], [3.61, 10.79, 28.43], [4.99, 14.83, 38.97], [2.01, 14.83, 38.97], [0.63, 16.83, 39.08], [2.06, 16.82, 37.01], [4.92, 16.82, 37.01], [3.5, 14.83, 37.11], [4.93, 14.82, 35.04], [2.06, 14.82, 35.04], [0.62, 16.81, 35.05], [2.05, 16.8, 33.06], [4.94, 16.81, 33.04], [3.49, 14.82, 33.02], [4.91, 14.81, 31.06], [2.03, 14.81, 31.05], [0.62, 16.82, 30.99], [2.25, 16.95, 29.2], [4.99, 16.77, 29.07], [3.44, 14.81, 28.96]], "relaxed_positions_A": [[2.87, 4.98, 7.0], [0.0, 4.99, 7.36], [0.0, 3.52, 8.77], [5.74, 6.45, 8.77], [2.87, 8.11, 10.21], [2.87, 1.86, 10.21], [0.0, 2.11, 10.24], [5.74, 7.86, 10.24], [5.74, 6.44, 11.7], [5.75, 3.53, 11.7], [5.74, 19.93, 11.96], [2.87, 0.0, 12.25], [5.74, 4.98, 13.14], [2.87, 4.98, 13.3], [2.87, 8.51, 13.71], [2.87, 1.45, 13.71], [0.0, 3.12, 15.16], [0.0, 6.84, 15.16], [2.87, 7.07, 15.16], [2.87, 2.89, 15.16], [2.87, 1.45, 16.62], [2.87, 8.51, 16.62], [2.87, 4.98, 17.02], [0.0, 4.98, 17.25], [2.87, 9.97, 18.06], [0.0, 9.97, 18.29], [0.0, 3.53, 18.69], [0.0, 6.44, 18.69], [2.87, 8.11, 20.15], [2.87, 1.86, 20.15], [0.0, 2.09, 20.15], [0.0, 7.88, 20.15], [0.0, 6.44, 21.6], [0.0, 3.53, 21.6], [5.66, 0.0, 21.97], [2.77, 19.75, 22.28], [0.1, 4.97, 23.07], [3.02, 4.9, 23.45], [3.02, 8.6, 23.71], [2.96, 1.22, 23.74], [0.32, 3.18, 25.4], [0.26, 6.65, 25.32], [3.09, 7.12, 25.06], [3.18, 2.67, 25.09], [3.44, 1.63, 26.88], [3.36, 8.06, 26.88], [3.92, 18.92, 26.7], [1.01, 19.17, 26.46], [2.87, 14.95, 7.0], [0.0, 14.95, 7.36], [0.0, 13.49, 8.77], [5.74, 16.42, 8.77], [2.87, 18.07, 10.21], [2.87, 11.82, 10.21], [0.0, 12.08, 10.24], [5.74, 17.83, 10.24], [5.74, 16.4, 11.7], [5.75, 13.5, 11.7], [5.74, 9.97, 11.96], [2.87, 9.97, 12.25], [5.74, 14.95, 13.14], [2.87, 14.95, 13.3], [2.87, 18.48, 13.71], [2.87, 11.42, 13.71], [0.0, 13.09, 15.16], [0.0, 16.81, 15.16], [2.87, 17.04, 15.16], [2.87, 12.86, 15.16], [2.87, 11.42, 16.62], [2.87, 18.48, 16.62], [2.87, 14.95, 17.02], [0.0, 14.95, 17.25], [2.87, 0.0, 18.06], [0.0, 0.0, 18.29], [0.0, 13.5, 18.69], [0.0, 16.4, 18.69], [2.87, 18.07, 20.15], [2.87, 11.83, 20.15], [0.0, 12.06, 20.15], [0.0, 17.84, 20.15], [0.0, 16.4, 21.6], [0.0, 13.5, 21.6], [0.07, 9.98, 22.0], [2.95, 10.03, 22.27], [5.62, 14.96, 23.0], [2.77, 15.01, 22.89], [2.38, 18.26, 23.63], [3.02, 11.57, 23.62], [0.3, 13.64, 25.17], [4.98, 16.84, 24.97], [1.94, 16.76, 24.95], [3.01, 13.23, 24.76], [3.32, 13.18, 26.79], [2.56, 15.9, 26.77], [3.66, 10.71, 26.75], [0.76, 10.43, 26.38], [5.01, 18.81, 38.99], [2.03, 18.81, 38.99], [0.64, 0.87, 39.1], [2.08, 0.86, 37.03], [4.94, 0.86, 37.03], [3.51, 18.8, 37.13], [4.94, 18.79, 35.06], [2.08, 18.79, 35.06], [0.64, 0.85, 35.07], [2.09, 0.86, 33.08], [4.96, 0.85, 33.06], [3.53, 18.79, 33.04], [4.93, 18.78, 31.06], [2.07, 18.78, 31.16], [0.67, 0.8, 31.03], [2.29, 0.71, 29.21], [4.96, 0.84, 29.14], [3.75, 18.8, 28.3], [5.01, 2.86, 38.99], [2.03, 2.86, 38.99], [0.64, 4.85, 39.1], [2.08, 4.85, 37.03], [4.94, 4.85, 37.03], [3.51, 2.85, 37.13], [4.94, 2.85, 35.06], [2.08, 2.85, 35.06], [0.64, 4.84, 35.07], [2.07, 4.83, 33.05], [4.96, 4.84, 33.06], [3.52, 2.85, 33.04], [4.97, 2.84, 31.08], [2.08, 2.82, 31.07], [0.65, 4.84, 30.97], [2.13, 4.83, 29.09], [4.89, 4.83, 29.09], [3.52, 2.87, 29.03], [5.01, 6.85, 38.99], [2.03, 6.85, 38.99], [0.64, 8.84, 39.1], [2.08, 8.84, 37.03], [4.94, 8.84, 37.03], [3.51, 6.84, 37.13], [4.94, 6.83, 35.06], [2.08, 6.83, 35.06], [0.64, 8.82, 35.07], [2.07, 8.82, 33.07], [4.95, 8.83, 33.06], [3.51, 6.83, 33.04], [4.96, 6.83, 31.08], [2.06, 6.85, 31.08], [0.63, 8.87, 31.03], [2.2, 8.93, 29.21], [4.89, 8.85, 29.15], [3.5, 6.8, 29.03], [5.01, 10.83, 38.99], [2.03, 10.83, 38.99], [0.64, 12.83, 39.1], [2.08, 12.82, 37.03], [4.94, 12.82, 37.03], [3.51, 10.83, 37.13], [4.94, 10.82, 35.06], [2.08, 10.82, 35.06], [0.64, 12.81, 35.07], [2.06, 12.83, 33.06], [4.95, 12.82, 33.06], [3.51, 10.83, 33.04], [4.92, 10.83, 31.07], [2.06, 10.83, 31.14], [0.61, 12.8, 31.0], [2.14, 12.69, 29.17], [4.83, 12.78, 29.13], [3.6, 10.79, 28.37], [5.01, 14.82, 38.99], [2.03, 14.82, 38.99], [0.64, 16.82, 39.1], [2.08, 16.81, 37.03], [4.94, 16.81, 37.03], [3.51, 14.82, 37.13], [4.94, 14.81, 35.06], [2.08, 14.81, 35.06], [0.64, 16.8, 35.07], [2.07, 16.78, 33.07], [4.96, 16.8, 33.05], [3.51, 14.81, 33.02], [4.94, 14.81, 31.04], [2.05, 14.82, 31.03], [0.63, 16.82, 30.99], [2.24, 16.98, 29.18], [4.93, 16.81, 29.08], [3.44, 14.83, 28.93]], "largest_force_eV_per_A": 0.036}, "notes_on_the_results": {"warnings": ["The joined cell has rearranged, moving an atom of Ag in RbAgO by 2.6 Å, and another search could end elsewhere.", "The crystals have begun to react or mix, and the values include that. These atoms have lost at least half of their shortest bonds to their own crystal, and are bonded to the other: 3 Ag of RbAgO (from O to Si) and 2 O of RbAgO (from Ag to Si)."]}, "run_times": ["structure search with the learned potential PET-MAD and D3 (186 atoms): 480 s on 16 vCPUs (AMD EPYC).", "r²SCAN+rVV10 potentials and edges of a bulk crystal in our DFT code (12 atoms): 6 s on 16 vCPUs (AMD EPYC).", "HSE06 band edges of a bulk crystal in our DFT code (12 atoms): 18 s on 16 vCPUs (AMD EPYC).", "r²SCAN+rVV10 relaxation of a slab in our DFT code, 3 runs (90 to 186 atoms): 127 to 1,228 s each on 16 vCPUs (AMD EPYC).", "r²SCAN+rVV10 single point of a slab in our DFT code (186 atoms): 472 s on 60 vCPUs (Intel Xeon).", "r²SCAN+rVV10 single point of a slab in our DFT code, 2 runs (90 to 96 atoms): 104 to 138 s each on 16 vCPUs (Intel Xeon)."]}